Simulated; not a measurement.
{"formula": "Ra2LuNbO6", "space_group": "Fm-3m", "property": "effective masses", "method": {"name": "r²SCAN without spin–orbit coupling or phonons, as the bare bands' conductivity masses, averaged over each edge's carriers at 300 K", "program": "The DFT code and BoltzTraP2 26.3.1", "known_error": "In our tests against HSE06 with spin–orbit coupling, r²SCAN's mean masses were 8% off for the electrons of 12 semiconductors and 13% off for the holes of nine, which were mostly too light."}, "notes": ["The distance to the next band is the least at one k-point, among the states within 0.1 eV of the edge.", "Spin–orbit coupling on its heavy atoms can change the masses markedly.", "r²SCAN puts lutetium's filled 4f level too high, so it may form the valence top here or mix into it, where a real crystal's doesn't.", "Coordinates of k are in the reciprocal axes of the conventional cell.", "The remaining notes are on the crystal's structure and ground state.", "Nearly all the compounds of Ra from which the hull is built are copies of like elements' compounds, so a missing competing phase is likelier than usual.", "In a wide-gap oxide of Ti, V, Nb, Ta, Mo or W, the gap in r²SCAN is typically 0 to 15% below the measured edge of absorption, by our tests.", "With spin–orbit coupling a gap in r²SCAN is usually too narrow, so it needn't be nearer the real one than the gap without."], "structure": {"cell": {"a": 8.471}, "sites": [["Ra", "8c", 0.25, 0.25, 0.25], ["Lu", "4a", 0, 0, 0], ["Nb", "4b", 0.5, 0.5, 0.5], ["O", "24e", 0.2627, 0, 0]], "relaxed_in": "r²SCAN", "starting_structure": "a guess, made by putting other elements into another crystal's structure, with its cell estimated from like compounds, by learned potentials and a fit to DFT's volumes"}, "values": {"electron_mass_mₑ": 0.78, "electron_density_of_states_mass_mₑ": 3.4, "effective_density_of_conduction_states_at_300_K_per_cm3": 1.6e+20, "conduction_bottom_at": "X", "distance_to_the_next_conduction_band_eV": 0.0, "hole_mass_mₑ": 2.1, "hole_density_of_states_mass_mₑ": 6.2, "effective_density_of_valence_states_at_300_K_per_cm3": 3.9e+20, "valence_top_at": "near k = (0.1, 0.03, 0)", "distance_to_the_next_valence_band_eV": 0.0}, "ground_state": {"method": "r²SCAN", "program": "dft", "energy_above_hull_meV_per_atom": 0, "magnetic_order": "none"}, "run_times": {"this_property": ["r²SCAN single point with band energies, 4 runs (10 atoms, 4×4×4 k-mesh): from 8 s (bands at 2 k-points) to 49 s (bands at 103 k-points) on 4 vCPUs (Intel Xeon), summing to 87 s.", "r²SCAN single point with band energies, 3 runs (10 atoms, 4×4×4 k-mesh): from 13 s to 20 s (both of those: bands at 320 k-points) on 16 vCPUs (Intel Xeon), summing to 48 s.", "BoltzTraP2, band interpolation and Boltzmann transport (10 atoms, 9 bands, 339 irreducible k-points): 11 s on 4 vCPUs (AMD EPYC).", "Together these used 19 vCPU-minutes."]}}